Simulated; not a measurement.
{"formula": "Zr4IrAg", "space_group": "P4/mmm", "property": "orbital make-up of the electronic states", "method": {"name": "r²SCAN, with Löwdin's projections of the states", "program": "our DFT code", "known_error": "In our tests on 61 crystals, our DFT code and VASP agreed within 0.05 eV on a centre and 1 point on a share nine times in ten, but another choice of orbitals often changes a share by 10 to 60% of itself, and typically moves a centre by 0.1 eV, or by 0.3 for an early metal's d and 0.7 for a metal's p."}, "notes": ["Our DFT code projects the states on free atoms' orbitals, made orthogonal by Löwdin's method, and our own script averages over energy, so counts and shares are approximate.", "A shell's centre is the mean energy of the middle 80% of its filled states, over all its element's atoms, and its marks are the means around their 10% and 90% points. Its count includes its share of the bonds, so a formally empty shell has one too.", "Energies are from the Fermi level, and states are counted down to −12 eV, or −17 for Zr 4d. A shell may have gaps between its marks, so its centre is a mean and needn't be a level. Weight in a distant band can pull a mark far out, and the centre too.", "Densities of states are of both spins, and are converged to about 5%, except beside narrow peaks and in dips. Those at the Fermi level are averaged over about 0.1 eV, so beside a steep edge they take in its tail.", "The rest of the states lies in shells that aren't named, such as most elements' outer s, or in no orbital, as between the atoms. Most metals' empty p shells aren't projected on, so their neighbours' counts and shares take in part of that weight.", "These states are calculated without spin–orbit coupling, which would split Ir 5d."], "structure": {"cell": {"a": 3.304, "c": 11.225}, "sites": [["Zr", "2g", 0, 0, 0.3291], ["Zr", "2h", 0.5, 0.5, 0.1452], ["Ir", "1a", 0, 0, 0], ["Ag", "1d", 0.5, 0.5, 0.5]], "relaxed_in": "r²SCAN", "starting_structure": "a guess, made by putting other elements into a known structure and scaling its cell"}, "values": {"filled_shells": {"Zr 4d": {"electrons_per_atom": 3.1, "centre_eV": -1.74, "lower_mark_eV": -4.4, "upper_mark_eV": -0.5}, "Ir 5d": {"electrons_per_atom": 8.0, "centre_eV": -3.3, "lower_mark_eV": -4.4, "upper_mark_eV": -1.4}, "Ag 4d": {"electrons_per_atom": 9.7, "centre_eV": -5.32, "lower_mark_eV": -5.8, "upper_mark_eV": -4.6}}, "states_at_the_fermi_level_per_eV_per_atom": 0.62, "mean_states_per_eV_per_atom_in_ranges_from_the_fermi_level": {"−1.5 to 0 eV": 0.99, "−0.3 to 0 eV": 0.57, "0 to 0.3 eV": 0.52, "0 to 1.5 eV": 0.89}, "shares_at_the_fermi_level_percent": {"Zr 4d": 57, "Ir 5d": 21, "Ag 4d": 1, "the rest": 21}, "states_at_the_fermi_level_per_eV_per_atom_of_its_element": {"Zr 4d": 0.52, "Ir 5d": 0.77, "Ag 4d": 0.053}}, "ground_state": {"method": "r²SCAN", "program": "our DFT code", "energy_above_hull_meV_per_atom": 56, "magnetic_order": "none"}, "notes_on_the_results": {"notes": ["Within 1.5 eV of the Fermi level the density of states, per eV and atom and averaged over about 0.1 eV, is highest (1.79) at −0.80 eV. It stays above half of that from −1.13 to −0.48 eV. Within 1.5 eV of the Fermi level it is lowest (0.50) at +0.20 eV."]}, "run_times": {"this_property": ["Our DFT code, r²SCAN single point with density of states (6 atoms, 484 k-points, 2,400-point k-mesh for the density of states): 36 s on 4 vCPUs (AMD EPYC)."]}}